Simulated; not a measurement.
{"material": "Fm-3m Ag(111) on R-3m KLaTe₂(10-14)", "family": "metals on semiconductors and insulators", "design": {"substrate": "KLaTe2", "film": "Ag", "fit": 1}, "method": "One abrupt interface between two stoichiometric slabs in vacuum, at 0 K, with the film strained to the substrate. Indices are on the axes of each space group's standard setting. Each crystal was relaxed beforehand in r²SCAN+rVV10 in VASP. The learned potential PET-MAD ranked its faces and endings, and with D3 chose the arrangement, and but for magnetic metals and some other magnets set the film's thinning and inner displacements and each slab's far face, which DFT holds as they are. r²SCAN+rVV10 in our DFT code (PAW, 480 eV, dipole correction) relaxed up to 6 Å on each side of the interface, and the same atoms of each slab alone, for up to three pairs of endings. The values are those of the pair with the highest work of separation less the cost of its two cuts, which is the potential's less what the bare slabs gain in DFT. Band edges are those of the unstrained bulk crystals in HSE06, plus any spin–orbit shift from r²SCAN in VASP, lined up by the atoms' potentials in each slab's middle, and followed to the interface along any field there.", "check_against_measurements": {"summary": "The barriers were compared with published measurements on 249 pairs, whatever face was measured and with a pair's two barriers related by its measured gap, and were 0.45 eV off for electrons and 0.53 for holes (root mean square), with the largest misses on wide gaps. Their differences between two substrates under one metal beat predicting none, though for electrons only narrowly without the gaps of over 5 eV, but those between two metals on one substrate didn't: they were 0.44 eV off against 0.38, though 70% of those measured at 0.2 eV or more had the right sign. The works were compared with those of 62 pairs, mostly from liquid drops on ceramics or glass and then raised by 28% (the median by which the solid metals' calculated surface energies exceed their liquids' measured surface tensions), and were 0.76 J/m² too high on average, most of all on nitrides, SiC and diamond, and their differences were worse than predicting none (1.04 against 0.54 J/m²). The dipole is unchecked. Where two metals' barriers were calculated to differ by 0.65 eV or more, the measured difference was typically a third of that, so a ranking of metals is the calculation's, and may not hold in real contacts. The 25 electron barriers that were calculated at 0.6 eV or less, with 1.5 eV or more for holes, were 0.5 eV too low on average. About a fifth of the library was added after this comparison: most of its magnets, ordered alloys and semimetals, every crystal of over 24 atoms, and those with Pr, Nd or a noble gas. Eleven electron barriers with those metals, seven of them Cr's, were then 0.77 eV off, or 0.43 without Cr on BN, which was 2.2 eV too low. Three more were stopped unfinished.", "properties": {"electron barrier": {"bar": "missed, with an error in a change of substrate of 0.63 eV, against a bar of 0.40 and 1.31 for predicting no change", "least_change_taken_as_resolved": "0.65 eV"}, "hole barrier": {"bar": "missed, with an error in a change of substrate of 0.80 eV, against a bar of 0.40 and 1.71 for predicting no change", "least_change_taken_as_resolved": "0.8 eV"}}, "failed": {"a barrier's change between two metals on one substrate": "an error of 0.44 eV, against a bar of 0.40 and 0.38 for predicting no change", "work of separation": "an error in a change of 1.04 J/m², against a bar of 0.45 and 0.54 for predicting no change"}}, "warnings": ["Nothing tests how far the two crystals would react in time, or whether this interface could be grown. Other faces, endings or oxygen contents can give very different values."], "caution": "Some of these results are doubtful; see the notes after them.", "substrate": {"formula": "KLaTe2", "space_group": "R-3m", "lattice_lengths_A": [4.692, 4.692, 24.261], "face": "(10-14)", "cells_in_the_ending": 1, "outer_planes_before_relaxing": "KLaTe₂, KLaTe₂ at 3.5 Å", "on_the_relaxed_bare_face": "each element's outermost atom lies at a depth of 0.0 Å for Te, 0.1 Å for K and 0.4 Å for La", "hse06_gap_eV": 1.96, "r2scan_rvv10_gap_without_spin_orbit_coupling_eV": 1.93, "spin_orbit_coupling_included": true, "bare_ionisation_energy_eV": 4.82, "bare_electron_affinity_eV": 2.86}, "film": {"formula": "Ag", "space_group": "Fm-3m", "lattice_lengths_A": [4.083, 4.083, 4.083], "face": "(111)", "cells_in_the_ending": 1, "outer_planes_before_relaxing": "Ag, Ag at 2.4 Å", "note": "The lattice lengths are the unstrained crystal's, and the bare levels the strained film's.", "bare_work_function_eV": 4.61}, "fit": "20 cells of Ag(111) on 3 of KLaTe₂(10-14), with [2-1-1] along [20-2-1], in 137.0 Å² and 172 atoms; the film is strained by −2.5% and −2.7% in the plane and +2.2% along its normal", "values": {"electron_barrier_eV": 0.44, "hole_barrier_eV": 1.52, "work_of_separation_J_per_m2": 0.82, "shortest_distance_across_A": 2.95, "interface_dipole_eV": 1.3}, "standard_errors": {}, "definitions": {"electron_barrier_eV": "The substrate's conduction edge less the Fermi level.", "hole_barrier_eV": "The Fermi level less the substrate's valence edge.", "work_of_separation_J_per_m2": "The energy to part the interface into two relaxed slabs, with the film still strained.", "shortest_distance_across_A": "The shortest distance between an atom of the substrate and one of the film.", "interface_dipole_eV": "How far joining raises the film's levels against the substrate's, from where a common vacuum level puts them."}, "search": ["the learned potential PET-MAD, with D3's dispersion, relaxed 32 placings, and has a work of separation of 0.81 J/m² for this one", "KLaTe₂ ends, before relaxing and in one cell of its face, in KLaTe₂, KLaTe₂ at 3.5 Å"], "other_endings": [], "bonding": "shortest distance across 2.95 Å (Ag–Te, the film's atom first); contacts within 1.17 times their covalent radii and 0.7 Å of both atoms' shortest: Ag–Te 7.3 per nm² at 2.95–3.28 Å, Ag–La 6.6 per nm² at 3.19–3.56 Å, Ag–K 6.6 per nm² at 3.29–3.69 Å", "structure": {"cell_A": [[0.0, 9.734, 0.0], [-14.075, 0.0, 0.0], [0.0, 0.0, 43.2]], "symbols": "Te K La Te Te K La Te Te K La Te Te K La Te Te K La Te Te K La Te Te K La Te Te K La Te Te K La Te Te K La Te Te K La Te Te K La Te Te K La Te Te K La Te Te K La Te Te K La Te Te K La Te Te K La Te Ag Ag Ag Ag Ag Ag Ag Ag Ag Ag Ag Ag Ag Ag Ag Ag Ag Ag Ag Ag Ag Ag Ag Ag Ag Ag Ag Ag Ag Ag Ag Ag Ag Ag Ag Ag Ag Ag Ag Ag Ag Ag Ag Ag Ag Ag Ag Ag Ag Ag Ag Ag Ag Ag Ag Ag Ag Ag Ag Ag Ag Ag Ag Ag Ag Ag Ag Ag Ag Ag Ag Ag Ag Ag Ag Ag Ag Ag Ag Ag Ag Ag Ag Ag Ag Ag Ag Ag Ag Ag Ag Ag Ag Ag Ag Ag Ag Ag Ag Ag", "substrate_atoms": 72, "positions_from_the_learned_potential_A": [[-9.38, 1.09, 6.86], [-7.03, 8.15, 7.0], [-7.03, 3.17, 7.24], [-4.69, 5.43, 7.16], [-7.04, 3.32, 10.36], [-4.69, 0.67, 10.38], [-4.69, 5.57, 10.39], [-7.04, 7.78, 10.52], [-9.38, 5.58, 13.63], [-7.04, 2.95, 13.77], [-7.04, 7.82, 13.77], [-4.69, 0.32, 13.9], [-7.04, 7.85, 17.01], [-4.69, 5.21, 17.14], [-4.69, 0.34, 17.14], [-7.04, 2.58, 17.28], [-9.38, 0.38, 20.38], [-7.04, 7.47, 20.47], [-7.03, 2.6, 20.49], [-4.69, 4.83, 20.66], [-7.02, 2.61, 23.8], [-9.4, 9.73, 23.72], [-9.37, 4.86, 23.86], [-7.05, 7.12, 24.0], [-4.69, 1.09, 6.86], [-2.34, 8.15, 7.0], [-2.34, 3.17, 7.24], [-0.0, 5.43, 7.16], [-2.35, 3.32, 10.36], [-0.0, 0.67, 10.38], [-14.07, 5.57, 10.39], [-2.35, 7.78, 10.52], [-4.69, 5.58, 13.63], [-2.35, 2.95, 13.77], [-2.35, 7.82, 13.77], [-0.0, 0.32, 13.9], [-2.35, 7.85, 17.01], [-0.0, 5.21, 17.14], [-0.0, 0.34, 17.14], [-2.35, 2.58, 17.28], [-4.69, 0.38, 20.38], [-2.34, 7.46, 20.47], [-2.35, 2.6, 20.49], [-0.01, 4.84, 20.67], [-2.36, 2.61, 23.81], [-4.7, 9.73, 23.72], [-4.69, 4.89, 23.85], [-2.35, 7.12, 24.0], [-14.07, 1.09, 6.86], [-11.72, 8.15, 7.0], [-11.73, 3.17, 7.24], [-9.38, 5.43, 7.16], [-11.73, 3.32, 10.36], [-9.38, 0.67, 10.38], [-9.38, 5.57, 10.39], [-11.73, 7.78, 10.52], [-14.08, 5.58, 13.63], [-11.73, 2.95, 13.77], [-11.73, 7.82, 13.77], [-9.38, 0.32, 13.9], [-11.73, 7.85, 17.01], [-9.38, 5.21, 17.14], [-9.38, 0.34, 17.14], [-11.73, 2.58, 17.28], [-14.07, 0.38, 20.38], [-11.73, 7.47, 20.49], [-11.73, 2.61, 20.48], [-9.38, 4.84, 20.67], [-11.73, 2.62, 23.75], [-14.06, 9.73, 23.72], [-0.02, 4.86, 23.86], [-11.74, 7.06, 24.08], [-1.89, 4.31, 36.34], [-0.48, 3.5, 33.93], [-1.89, 2.69, 31.53], [-1.9, 4.32, 29.11], [-0.48, 3.51, 26.77], [-3.3, 6.74, 36.34], [-1.89, 5.93, 33.93], [-3.3, 5.12, 31.53], [-3.29, 6.75, 29.15], [-1.88, 5.93, 26.67], [-1.89, 9.18, 36.34], [-0.48, 8.36, 33.93], [-1.89, 7.56, 31.53], [-1.9, 9.18, 29.12], [-0.49, 8.39, 26.77], [-3.3, 1.88, 36.34], [-1.89, 1.06, 33.93], [-3.3, 0.26, 31.53], [-3.29, 1.88, 29.14], [-1.89, 1.08, 26.67], [-4.71, 4.31, 36.34], [-3.3, 3.5, 33.93], [-4.71, 2.69, 31.53], [-4.7, 4.29, 29.13], [-3.31, 3.49, 26.64], [-6.12, 6.74, 36.34], [-4.71, 5.93, 33.93], [-6.12, 5.12, 31.53], [-6.13, 6.75, 29.15], [-4.71, 5.92, 26.84], [-4.71, 9.18, 36.34], [-3.3, 8.36, 33.93], [-4.71, 7.56, 31.53], [-4.7, 9.16, 29.12], [-3.3, 8.37, 26.67], [-6.12, 1.88, 36.34], [-4.71, 1.06, 33.93], [-6.12, 0.26, 31.53], [-6.12, 1.88, 29.14], [-4.71, 1.06, 26.82], [-7.52, 4.31, 36.34], [-6.12, 3.5, 33.93], [-7.52, 2.69, 31.53], [-7.51, 4.32, 29.11], [-6.11, 3.49, 26.63], [-8.93, 6.74, 36.34], [-7.52, 5.93, 33.93], [-8.93, 5.12, 31.53], [-8.92, 6.74, 29.13], [-7.53, 5.94, 26.66], [-7.52, 9.18, 36.34], [-6.12, 8.36, 33.93], [-7.52, 7.56, 31.53], [-7.51, 9.18, 29.12], [-6.11, 8.37, 26.68], [-8.93, 1.88, 36.34], [-7.52, 1.06, 33.93], [-8.93, 0.26, 31.53], [-8.92, 1.88, 29.15], [-7.52, 1.08, 26.68], [-10.34, 4.31, 36.34], [-8.93, 3.5, 33.93], [-10.34, 2.69, 31.53], [-10.35, 4.31, 29.13], [-8.94, 3.51, 26.77], [-11.75, 6.74, 36.34], [-10.34, 5.93, 33.93], [-11.75, 5.12, 31.53], [-11.74, 6.75, 29.16], [-10.35, 5.94, 26.76], [-10.34, 9.18, 36.34], [-8.93, 8.36, 33.93], [-10.34, 7.56, 31.53], [-10.34, 9.17, 29.14], [-8.93, 8.39, 26.78], [-11.75, 1.88, 36.34], [-10.34, 1.06, 33.93], [-11.75, 0.26, 31.53], [-11.74, 1.89, 29.15], [-10.34, 1.08, 26.78], [-13.15, 4.31, 36.34], [-11.75, 3.5, 33.93], [-13.15, 2.69, 31.53], [-13.14, 4.31, 29.12], [-11.75, 3.5, 26.59], [-0.49, 6.74, 36.34], [-13.15, 5.93, 33.93], [-0.49, 5.12, 31.53], [-0.49, 6.74, 29.14], [-13.14, 5.95, 26.77], [-13.15, 9.18, 36.34], [-11.75, 8.36, 33.93], [-13.15, 7.56, 31.53], [-13.14, 9.17, 29.14], [-11.75, 8.4, 26.67], [-0.49, 1.88, 36.34], [-13.15, 1.06, 33.93], [-0.49, 0.26, 31.53], [-0.49, 1.88, 29.15], [-13.16, 1.08, 26.79]], "relaxed_positions_A": [[-9.38, 1.09, 6.86], [-7.03, 8.15, 7.0], [-7.03, 3.17, 7.24], [-4.69, 5.43, 7.16], [-7.04, 3.32, 10.36], [-4.69, 0.67, 10.38], [-4.69, 5.57, 10.39], [-7.04, 7.78, 10.52], [-9.38, 5.58, 13.63], [-7.04, 2.95, 13.77], [-7.04, 7.82, 13.77], [-4.69, 0.32, 13.9], [-7.04, 7.85, 17.01], [-4.69, 5.21, 17.14], [-4.69, 0.34, 17.14], [-7.04, 2.58, 17.28], [-9.38, 0.38, 20.36], [-7.04, 7.47, 20.49], [-7.03, 2.61, 20.51], [-4.69, 4.84, 20.64], [-7.02, 2.61, 23.79], [-9.4, 9.72, 23.75], [-9.37, 4.85, 23.86], [-7.05, 7.12, 24.01], [-4.69, 1.09, 6.86], [-2.34, 8.15, 7.0], [-2.34, 3.17, 7.24], [-0.0, 5.43, 7.16], [-2.35, 3.32, 10.36], [-0.0, 0.67, 10.38], [-14.07, 5.57, 10.39], [-2.35, 7.78, 10.52], [-4.69, 5.58, 13.63], [-2.35, 2.95, 13.77], [-2.35, 7.82, 13.77], [0.0, 0.32, 13.9], [-2.35, 7.85, 17.01], [0.0, 5.21, 17.14], [0.0, 0.34, 17.14], [-2.35, 2.58, 17.28], [-4.69, 0.37, 20.36], [-2.34, 7.47, 20.49], [-2.35, 2.61, 20.51], [-0.01, 4.84, 20.64], [-2.37, 2.61, 23.79], [-4.7, 9.72, 23.74], [-4.69, 4.91, 23.86], [-2.33, 7.12, 24.01], [-14.07, 1.09, 6.86], [-11.72, 8.15, 7.0], [-11.73, 3.17, 7.24], [-9.38, 5.43, 7.16], [-11.73, 3.32, 10.36], [-9.38, 0.67, 10.38], [-9.38, 5.57, 10.39], [-11.73, 7.78, 10.52], [-14.08, 5.58, 13.63], [-11.73, 2.95, 13.77], [-11.73, 7.82, 13.77], [-9.38, 0.32, 13.9], [-11.73, 7.85, 17.01], [-9.38, 5.21, 17.14], [-9.38, 0.34, 17.14], [-11.73, 2.58, 17.28], [-14.08, 0.38, 20.36], [-11.73, 7.47, 20.52], [-11.73, 2.61, 20.5], [-9.38, 4.84, 20.64], [-11.73, 2.61, 23.75], [-14.06, 9.72, 23.75], [-0.02, 4.85, 23.86], [-11.73, 7.07, 24.07], [-1.89, 4.29, 36.38], [-0.48, 3.48, 33.97], [-1.89, 2.67, 31.57], [-1.91, 4.32, 29.15], [-0.47, 3.52, 26.82], [-3.3, 6.73, 36.38], [-1.89, 5.91, 33.97], [-3.3, 5.11, 31.57], [-3.29, 6.75, 29.18], [-1.89, 5.94, 26.68], [-1.89, 9.16, 36.38], [-0.48, 8.35, 33.97], [-1.89, 7.54, 31.57], [-1.9, 9.18, 29.16], [-0.49, 8.39, 26.82], [-3.3, 1.86, 36.38], [-1.89, 1.05, 33.97], [-3.3, 0.24, 31.57], [-3.29, 1.88, 29.17], [-1.89, 1.09, 26.71], [-4.71, 4.29, 36.38], [-3.3, 3.48, 33.97], [-4.71, 2.67, 31.57], [-4.71, 4.28, 29.17], [-3.31, 3.5, 26.69], [-6.12, 6.73, 36.38], [-4.71, 5.91, 33.97], [-6.12, 5.11, 31.57], [-6.13, 6.75, 29.18], [-4.71, 5.93, 26.89], [-4.71, 9.16, 36.38], [-3.3, 8.35, 33.97], [-4.71, 7.54, 31.57], [-4.71, 9.15, 29.15], [-3.3, 8.38, 26.71], [-6.12, 1.86, 36.38], [-4.71, 1.05, 33.97], [-6.12, 0.24, 31.57], [-6.13, 1.88, 29.17], [-4.71, 1.07, 26.85], [-7.52, 4.29, 36.38], [-6.11, 3.48, 33.97], [-7.52, 2.67, 31.57], [-7.51, 4.32, 29.15], [-6.11, 3.5, 26.69], [-8.93, 6.73, 36.38], [-7.52, 5.91, 33.97], [-8.93, 5.11, 31.57], [-8.92, 6.74, 29.16], [-7.53, 5.94, 26.68], [-7.52, 9.16, 36.38], [-6.11, 8.35, 33.97], [-7.52, 7.54, 31.57], [-7.51, 9.18, 29.16], [-6.11, 8.38, 26.71], [-8.93, 1.86, 36.38], [-7.52, 1.05, 33.97], [-8.93, 0.24, 31.57], [-8.92, 1.87, 29.18], [-7.53, 1.09, 26.71], [-10.34, 4.29, 36.38], [-8.93, 3.48, 33.97], [-10.34, 2.67, 31.57], [-10.36, 4.31, 29.16], [-8.94, 3.52, 26.82], [-11.75, 6.73, 36.38], [-10.34, 5.91, 33.97], [-11.75, 5.11, 31.57], [-11.74, 6.75, 29.19], [-10.34, 5.95, 26.8], [-10.34, 9.16, 36.38], [-8.93, 8.35, 33.97], [-10.34, 7.54, 31.57], [-10.35, 9.17, 29.17], [-8.93, 8.39, 26.82], [-11.75, 1.86, 36.38], [-10.34, 1.05, 33.97], [-11.75, 0.24, 31.57], [-11.74, 1.89, 29.17], [-10.33, 1.09, 26.81], [-13.15, 4.29, 36.38], [-11.74, 3.48, 33.97], [-13.15, 2.67, 31.57], [-13.14, 4.3, 29.16], [-11.75, 3.51, 26.6], [-0.49, 6.73, 36.38], [-13.15, 5.91, 33.97], [-0.48, 5.11, 31.57], [-0.49, 6.74, 29.17], [-13.15, 5.95, 26.81], [-13.15, 9.16, 36.38], [-11.74, 8.35, 33.97], [-13.15, 7.54, 31.57], [-13.14, 9.17, 29.17], [-11.75, 8.41, 26.69], [-0.49, 1.86, 36.38], [-13.15, 1.05, 33.97], [-0.48, 0.24, 31.57], [-0.5, 1.87, 29.18], [-13.16, 1.09, 26.82]], "largest_force_eV_per_A": 0.059}, "notes_on_the_results": {"known_limit": "Against measurements of liquid metals on crystals with a gap, this method's works of separation did worse than predicting no change. They are those of ideal, clean faces, and can be many times the measured ones, above all on diamond, SiC and nitrides. Our DFT code often warns that a k-mesh, which is shifted off Γ, lacks the crystal's symmetry. For 107 bulk crystals with that warning, the HSE06 gaps were within 0.1 eV of VASP's. Its effect on the slabs is untested. "}, "run_times": ["structure search with the learned potential PET-MAD and D3 (172 atoms): 180 s on 16 vCPUs (AMD EPYC).", "r²SCAN+rVV10 potentials and edges of a bulk crystal in our DFT code (4 atoms): 5 s on 16 vCPUs (AMD EPYC).", "HSE06 band edges of a bulk crystal in our DFT code (4 atoms): 9 s on 16 vCPUs (AMD EPYC).", "r²SCAN+rVV10 relaxation of a slab in our DFT code, 3 runs (72 to 172 atoms): 84 to 804 s each on 16 vCPUs (AMD EPYC, Intel Xeon).", "r²SCAN+rVV10 single point of a slab in our DFT code, 3 runs (72 to 172 atoms): 124 to 467 s each on 16 vCPUs (AMD EPYC)."]}